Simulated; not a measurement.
{"property": "segregation of a dopant, solute or vacancy to a planar fault", "host": "Ge", "host_structure": "diamond-cubic", "fault": "coherent twin boundary on (1 1 1)", "guest": "V on a site of Ge, at a charge of +1", "series": ["Guests on sites of Ge at the coherent twin boundary on (1 1 1) in diamond-cubic Ge"], "definition": "A segregation energy is that of the cell with the guest at a site, less that with it at the reference, 7.8 Å from the fault's middle. A negative one means that the fault binds the guest. The cell has a uniform background of opposite charge, and no free carriers. The record is for this charge alone, which needn't be the stable one.", "method": "r²SCAN in VASP 6.6.1, with plane waves and PAW, in a fixed periodic cell of 240 sites, in which the faults lie 16 Å apart and the guest 13.9 Å from its images. The learned potential PET-MAD, which knows no charge, relaxed 20 starts, with the guest or its neighbours pushed off each site. r²SCAN relaxed every atom, from each ideal site, shaken and without symmetry. It took the PAW files Ge and V_sv, and our own optimiser moved the atoms. Any Bader charges are critic2's, on VASP's grid, and any moments are within the PAW spheres. The plane waves had a cutoff of 350 eV, with Gaussian smearing of 0.01 eV, and energies are taken to zero width. The k-mesh was 2×2×1, shifted off Γ. Each final structure was run with and without spin, unless it had closed shells and a gap of over 0.4 eV, and the lower state kept. HSE06 and PBEsol repeated the main sites as single points on r²SCAN's structures, at 350 and 350 eV. The structures were scaled by 1.004 for PBEsol, which brings the pure host to that functional's own volume. HSE06 began from r²SCAN's spin, at the one k-point (¼, ¼, ¼) and with a coarser grid for the orbitals, and its energies add r²SCAN's change from those to its own mesh and grid. There is no spin–orbit coupling, and no vibration or temperature. Neighbours are listed out to 3.00 Å, or to 1.22 times the nearest one's distance if that is more. The clean fault's and the perfect crystal's values are from smaller cells, with their own meshes and cutoffs. VASP's warning BRMIX is harmless where it comes from starting a charged cell with neutral atoms' densities.", "known_errors": "No segregation energy has been checked against a measurement. Wider or longer cells moved ten guests' energies by 0.003 eV (3%) on average, and at most by 0.019. A search with about three times the starts, and harder shakes, changed one of 32 cases drawn at random by over 0.01 eV: an interstitial H, by 0.08. None of those guests had a lone pair. Any checks and tests that are quoted were made in another program, our DFT code, on like cells. On 33 cases in semiconductors, the two programs' segregation energies differed on average by 0.005 eV (2%) in r²SCAN and 0.004 (2%) in HSE06, and at most by 0.04 of 1.5 eV.", "doubts": ["Some of these results are doubtful; see the notes after them."], "segregation_energy_on_the_site_nearest_the_fault's_middle_eV": {"r2SCAN": 0.011, "HSE06": 0.0, "PBEsol": 0.013}, "agreement": "A method is within 0.01 of zero, so the sign is unsure. They span 0.013, or 162% of their mean size.", "lowest_site_near_the_fault": {"height_ang": -2.06, "segregation_energy_eV": {"r2SCAN": -0.016, "HSE06": -0.02, "PBEsol": -0.017}}, "sites": [{"height_ang": -1.24, "segregation_energy_eV": {"r2SCAN": 0.011, "HSE06": 0.0, "PBEsol": 0.013}, "r2SCAN": {"without_the_guest": {"stacking": "hexagonal", "neighbours_ang": "3 Ge at 2.460, 1 Ge at 2.479"}, "neighbours_ang": "2 Ge at 2.470, 1 Ge at 2.478, 1 Ge at 2.484", "move_off_the_site_ang": 0.01, "bader_charge_e": 1.0, "moment_muB": 2.05, "gap_on_a_mesh_that_misses_the_band_edges_eV": 0.0}}, {"height_ang": -2.06, "segregation_energy_eV": {"r2SCAN": -0.016, "HSE06": -0.02, "PBEsol": -0.017}, "r2SCAN": {"without_the_guest": {"stacking": "cubic", "neighbours_ang": "4 Ge at 2.459"}, "neighbours_ang": "3 Ge at 2.473, 1 Ge at 2.478", "move_off_the_site_ang": 0.04, "bader_charge_e": 1.0, "moment_muB": 2.03, "gap_on_a_mesh_that_misses_the_band_edges_eV": 0.0}}, {"height_ang": -4.52, "segregation_energy_eV": {"r2SCAN": 0.005}, "r2SCAN": {"without_the_guest": {"stacking": "cubic", "neighbours_ang": "4 Ge at 2.458"}, "neighbours_ang": "3 Ge at 2.466, 1 Ge at 2.471", "move_off_the_site_ang": 0.01, "bader_charge_e": 1.0, "moment_muB": 2.02, "gap_on_a_mesh_that_misses_the_band_edges_eV": 0.0}}, {"height_ang": -5.33, "segregation_energy_eV": {"r2SCAN": 0.006}, "r2SCAN": {"without_the_guest": {"stacking": "cubic", "neighbours_ang": "4 Ge at 2.459"}, "neighbours_ang": "3 Ge at 2.467, 1 Ge at 2.472", "move_off_the_site_ang": 0.0, "bader_charge_e": 1.0, "moment_muB": 2.02, "gap_on_a_mesh_that_misses_the_band_edges_eV": 0.0}}, {"height_ang": -7.79, "role": "the reference", "stands_at_eV": 0.0, "r2SCAN": {"without_the_guest": {"stacking": "cubic", "neighbours_ang": "4 Ge at 2.459"}, "neighbours_ang": "4 Ge at 2.468", "move_off_the_site_ang": 0.0, "bader_charge_e": 1.0, "moment_muB": 2.02, "gap_on_a_mesh_that_misses_the_band_edges_eV": 0.0}}], "clean_fault_r2SCAN": {"energy_mJ_per_m2": 33.8, "expansion_along_the_normal_ang": 0.009, "volume_for_each_site_ang3": 22.92}, "perfect_crystal_r2SCAN": {"space_group": "Fd-3m (227)", "unstrained_cell_to_which_the_indices_refer": {"a_ang": 5.68, "b_ang": 5.68, "c_ang": 5.68, "alpha": 90.0, "beta": 90.0, "gamma": 90.0}, "bulk_modulus_at_fixed_shape_and_sites_GPa": 73, "unstrained_gap_on_its_own_denser_mesh_eV": 0.37}, "structures_r2SCAN": {"about": "The atoms are those nearest the guest, in Å from it, with z along the fault's normal.", "cell_ang": [[12.049, -6.957, 0.0], [0.0, 13.913, 0.0], [0.0, 0.0, 32.812]], "at_a_height_of_-1.24_ang": ["V 0.000 0.000 0.000", "Ge 0.006 -2.328 -0.826", "Ge -2.013 1.169 -0.826", "Ge 2.025 1.169 -0.819", "Ge 0.010 0.006 2.484", "Ge 2.030 1.172 -3.267", "Ge -1.994 -3.494 -0.003", "Ge -4.023 0.020 -0.003", "Ge 0.001 -2.343 -3.271", "Ge 2.000 -3.492 -0.003", "Ge -2.029 1.172 -3.271", "Ge -2.024 3.478 -0.003", "Ge 2.031 3.480 -0.002", "Ge 4.029 0.019 -0.002", "Ge 0.009 -2.298 3.329", "Ge -1.986 1.156 3.329", "Ge 2.008 1.159 3.330"], "at_the_reference": ["V 0.000 0.000 0.000", "Ge 0.001 -2.328 -0.818", "Ge -2.015 1.165 -0.818", "Ge 0.006 0.003 2.468", "Ge 2.020 1.166 -0.816", "Ge 2.024 1.168 -3.265", "Ge -0.004 -2.345 -3.266", "Ge -2.032 1.168 -3.266", "Ge -1.993 -1.151 3.301", "Ge -2.028 3.476 -0.006", "Ge 2.027 3.478 -0.006", "Ge -1.998 -3.494 -0.006", "Ge 1.996 -3.495 -0.006", "Ge -4.025 0.017 -0.006", "Ge 4.026 0.017 -0.006", "Ge 2.001 -1.153 3.300", "Ge 0.002 2.309 3.300"]}, "notes_on_the_results": {"doubts": ["At some sites the cell has almost no gap, so a level is partly filled, and the guest needn't have the cell's charge."]}, "run_times": ["r²SCAN relaxation of the perfect crystal, in VASP (2 atoms): 169 s on 16 vCPUs (AMD EPYC).", "r²SCAN relaxation of a fault, with single points of it and of the perfect crystal, in VASP (20 atoms): 282 s on 32 vCPUs (AMD EPYC).", "a search of a guest's sites and forms on the learned potential PET-MAD (240 atoms): 90 s on 16 vCPUs (AMD EPYC).", "r²SCAN runs of the wide cell without a guest, in VASP, 2 runs (240 atoms): 1,013 to 3,998 s each on 32 vCPUs (AMD EPYC).", "r²SCAN relaxation and single point of a guest at one site, in VASP, 5 runs (240 atoms): 11,887 to 21,652 s each on 32 vCPUs (AMD EPYC, Intel Xeon).", "HSE06 single points on r²SCAN's structures, in VASP, 3 runs (240 atoms): 8,009 to 11,996 s each on 32 vCPUs (AMD EPYC, Intel Xeon).", "PBEsol search for the perfect crystal's volume, in VASP (2 atoms): 15 s on 16 vCPUs (AMD EPYC).", "PBEsol single points on r²SCAN's structures, in VASP, 3 runs (240 atoms): 2,359 to 3,721 s each on 32 vCPUs (AMD EPYC)."]}